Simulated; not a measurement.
{"series": "Pairs of a vacancy of Si with a defect between the sites in β-Si3N4, at the charge -3", "what_changes": "the partner", "about": "These values are gathered from the members' own records, and the series may have further members that aren't given here. A pair of members is compared in the methods that have both. The methods disagree on it if two put it in opposite orders, each by more than any stated margin, and it's otherwise too close to tell if one is within that margin. Signs are counted likewise. A percentage is null where the mean size is within the margin. Agreement between methods doesn't show that they're right.", "quantities": [{"quantity": "the relaxation volume with the Fermi level tied to the valence band's edge, in Å³", "methods_and_checks": ["Plane-wave PAW DFT, from supercells' stresses, with each method on its own lattice. Against measurements, and as a share of their mean size, HSE06 missed the volumes of 12 dopants in Si, Ge, GaAs and diamond by 20% on average, the pressure shifts of 16 levels in Si, Ge, GaAs and InP by 19%, and the traceless dipoles of 6 defects in Si and diamond by 26%, with every clear sign right. Most of those levels' shifts are largely the band's own. No other host was checked, and so no oxide or nitride."], "members": [{"member": "an interstitial H", "HSE06": 5.1, "DD-r²SCAN": 5.1, "r²SCAN": 5.2}, {"member": "an interstitial O", "HSE06": 8.2, "DD-r²SCAN": 7.9, "r²SCAN": 7.9}], "agreement": {"margin": 0.7, "all methods": {"on_each_member's_sign": {"agree": 2, "disagree": 0}, "on_each_pair's_order": {"agree": 1, "disagree": 0}}, "DD-r²SCAN against HSE06": {"on_each_member's_sign": {"agree": 2, "disagree": 0}, "on_each_pair's_order": {"agree": 1, "disagree": 0}, "mean_difference": -0.15, "mean_absolute_difference_as_percent_of_the_mean_size": 2.3, "mean_absolute_difference_in_changes_between_members_as_percent_of_their_mean_size": 9.7}, "r²SCAN against HSE06": {"on_each_member's_sign": {"agree": 2, "disagree": 0}, "on_each_pair's_order": {"agree": 1, "disagree": 0}, "mean_difference": -0.1, "mean_absolute_difference_as_percent_of_the_mean_size": 3.0, "mean_absolute_difference_in_changes_between_members_as_percent_of_their_mean_size": 12.9}}}]}